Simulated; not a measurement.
{"formula": "BeS", "space_group": "R3m", "property": "a calculation that gave no result", "of": {"calculation": "the study of a defect", "settings": {"put": "N", "on": "S", "light": true}}, "method": {"name": "the study of a defect, for the crystal as relaxed in r²SCAN", "program": "VASP 6.6.1"}, "notes": ["The remaining notes are on the crystal's structure and ground state.", "The gap in r²SCAN is typically 20 to 30% too narrow, by our tests."], "structure": {"cell": {"a": 3.442, "c": 168.76}, "sites": [["Be", "3a", 0, 0, 0], ["Be", "3a", 0, 0, 0.0334], ["Be", "3a", 0, 0, 0.0668], ["Be", "3a", 0, 0, 0.1168], ["Be", "3a", 0, 0, 0.1668], ["Be", "3a", 0, 0, 0.2167], ["Be", "3a", 0, 0, 0.2667], ["Be", "3a", 0, 0, 0.3167], ["Be", "3a", 0, 0, 0.3834], ["Be", "3a", 0, 0, 0.4335], ["Be", "3a", 0, 0, 0.4834], ["Be", "3a", 0, 0, 0.5334], ["Be", "3a", 0, 0, 0.5834], ["Be", "3a", 0, 0, 0.6334], ["Be", "3a", 0, 0, 0.6834], ["Be", "3a", 0, 0, 0.7501], ["Be", "3a", 0, 0, 0.8001], ["Be", "3a", 0, 0, 0.8501], ["Be", "3a", 0, 0, 0.9001], ["Be", "3a", 0, 0, 0.95], ["S", "3a", 0, 0, 0.0125], ["S", "3a", 0, 0, 0.0459], ["S", "3a", 0, 0, 0.0793], ["S", "3a", 0, 0, 0.1293], ["S", "3a", 0, 0, 0.1793], ["S", "3a", 0, 0, 0.2292], ["S", "3a", 0, 0, 0.2792], ["S", "3a", 0, 0, 0.3292], ["S", "3a", 0, 0, 0.396], ["S", "3a", 0, 0, 0.446], ["S", "3a", 0, 0, 0.4959], ["S", "3a", 0, 0, 0.5459], ["S", "3a", 0, 0, 0.5959], ["S", "3a", 0, 0, 0.6458], ["S", "3a", 0, 0, 0.6959], ["S", "3a", 0, 0, 0.7626], ["S", "3a", 0, 0, 0.8126], ["S", "3a", 0, 0, 0.8626], ["S", "3a", 0, 0, 0.9126], ["S", "3a", 0, 0, 0.9625]], "relaxed_in": "r²SCAN", "starting_structure": "a guess, made by putting other elements into another crystal's structure, and relaxing or resizing it with learned potentials"}, "ground_state": {"method": "r²SCAN", "program": "our DFT code", "energy_above_hull_meV_per_atom": 0, "magnetic_order": "none"}, "notes_on_the_results": {"notes": ["It was stopped before it finished."]}, "run_times": {"this_calculation": ["Our DFT code, r²SCAN single point (40 atoms, 49 k-points): 8 s on 16 vCPUs (Intel Xeon).", "Our DFT code, r²SCAN DFPT Γ-point phonons, permittivity and Born charges with their ground state (40 atoms, 49 k-points, 240-point k-mesh for the field's response in a reduced basis): 77 min on 16 vCPUs (Intel Xeon).", "Our DFT code, HSE06 single point with band energies (40 atoms, 49 k-points, bands at 1 k-point): 2.0 min on 32 vCPUs (Intel Xeon).", "Our DFT code, r²SCAN single point with band energies (40 atoms, 100 k-points, bands at 4 k-points): 27 s on 16 vCPUs (Intel Xeon).", "pydefect, finite-size charge corrections, 6 runs: 12 to 17 s each on 4 vCPUs (AMD EPYC), summing to 88 s."]}}